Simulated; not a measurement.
{"property": "local vibrational modes of a defect", "host": "4H-SiC", "formula": "SiC", "defect": "an interstitial C paired with an interstitial N", "symbol": "C_i–N_i", "charge": "+1", "space_group_of_the_host": "P6_3mc", "series": ["Local modes of an interstitial C paired with another defect, in 4H-SiC", "Local modes of C_i–N_i in 4H-SiC, by charge", "Local modes of C_i–N_i(+1) across hosts"], "method": "Every value is calculated by DFT, and not measured, in the plane-wave PAW program VASP 6.6.1, and is in the meta-GGA r²SCAN unless it's under another method's name. The cell has 96 sites, on the lattice of r²SCAN in our DFT code, with one mean-value k-point, a cutoff of 500 eV and the PAW files C_GW_new, N_GW_new and Si. Its charge has a uniform background, and its forces no correction for that. Each run began with a rough one in PBEsol, from neutral atoms, whose mismatch in charge can set off a BRMIX warning there. The form and spin that it starts from were the lowest at this charge in HSE06, in a search of many sites, shapes and spins in our DFT code, on an earlier build, in which this charge is stable for some Fermi levels. That leaves out states whose carrier spreads into the host's bands. Such a search misses a lower form in about 4% of cases. r²SCAN relaxed that start, and moved each light atom (C#1 and N#2) by ±0.02 Å along three axes. The other force constants began as the perfect supercell's in r²SCAN, with guessed springs for new bonds. Those that a local mode needs were then calculated, by further moves along it, until at least 95% of it lay along calculated moves. That analysis is by our own code. To compare methods, the screened hybrid HSE06 and the GGAs PBEsol and RPBE were each set to relax the defect in that cell, and to move it there along the highest of those modes, up to three (only the highest of a degenerate set), allowing for a small change in their shape. All keep that one lattice. Each method's own would change its values. There is no dispersion term, spin–orbit coupling, temperature or zero-point expansion of the lattice.", "lab_check": "For modes of heavier atoms, r²SCAN passed a check against 45 measured lines in semiconductors, with none in an oxide. It found no mode for one. Its harmonic values of the rest were 2.0% off on average and 9% at worst, and its changes between defects in one host were 8% off, with the right sign in 269 of the 270 that were over 3%. HSE06 was about 2% off, and PBEsol and RPBE 3 to 4% too low. Over both H and heavier atoms, 45 isotope shifts were 4.6% off. Most of the measured lines were read in abstracts, reviews and tables, and no mode in a gap of the host's bands was among them.", "known_error": "In 95 defects in oxides, nitrides and other crystals with wide gaps, a cell of about twice this size changed local modes by 0.5% on average and 2.6% at most, but for one that relaxed otherwise. A 2×2×2 k-mesh changed those of about 120 defects by 0.2% on average and 3% at most. Harder PAW files at 950 eV changed 115 defects' modes by 0.5% on average and 7% at most. Moving every atom changed three defects' by at most 0.2%. A mode near a band's edge can count as local in one cell and not in another, and one can be missed if it's weakly localised, above all in a gap, or if it lies mostly on a displaced neighbour. Under 1,000 cm⁻¹ HSE06's values, which come from its forces, are now and then rough. ", "definitions": "A local mode here lies outside the perfect crystal's phonon bands (over 1% above their top, or in a gap and 2.5% clear of them), and has at least 30% of its kinetic energy on the light atoms and their neighbours. The defect's other atoms may have modes of their own, which are given apart, and only where they were calculated and lie over 2% above the bands. The point group is that of the atoms within about 3 Å of the defect, to 0.05 Å. Modes that it makes degenerate are given as one, at their mean, since the cell's shape and its k-points can split them, and can lower the point group too. Wavenumbers are harmonic unless they're called anharmonic, and are for each element's commonest isotope. Whether a mode shows in infrared absorption or Raman scattering isn't calculated. A light atom's force constants and own wavenumbers are with every other atom held, along its three principal axes, and aren't lines of a spectrum. Its quartiles are those of the wavenumbers among which its kinetic energy along that axis is shared once all atoms move. Inside the host's bands these are rough, since they rest mostly on the perfect crystal's force constants, and are no sharp lines. A small v is a vacancy.", "structure_in_r²SCAN": {"shape": "One C lies 0.99 Å from a 4-fold site of Si, with 2 C at 1.34 to 1.42 Å and 1 Si at 1.71 Å. One N lies 0.65 Å from a 4-fold site of C, with 1 C at 1.43 Å and 3 Si at 1.82 to 1.89 Å. Those two atoms are 2.27 Å apart. Of the host's other atoms, these have drawn apart: Si–C from 1.89 to 2.89 Å, C–Si from 1.88 to 2.63 Å and C–Si from 1.88 to 2.64 Å.", "point_group": "Cs", "atoms_Å": {"C#1": "0.000 0.000 0.000", "N#2": "1.391 0.805 1.598", "C#3": "0.179 0.103 1.327", "C#4": "-0.996 -0.580 -0.833", "Si#5": "1.457 0.843 -0.294", "Si#6": "2.560 -0.371 2.348", "Si#7": "0.958 2.402 2.356", "Si#8": "-1.010 -0.584 2.424"}, "largest_force_left_eV/Å": 0.008}, "electrons_in_r²SCAN": {"net_spin_μB": 0, "least_gap_within_one_spin_at_the_k_point_eV": 2.73, "energies_of_other_net_spins_above_it_unrelaxed_eV": {"2 μB": 2.74}}, "top_of_the_host's_phonon_bands_in_r²SCAN": "956 cm⁻¹, from the force constants of a perfect cell of 160 sites. Those lack the long-range field of the longest longitudinal optical waves, which may lie higher, or in a gap. Without that field a gap among the optical bands can also close, and a mode in it then isn't listed.", "local_modes": [{"r²SCAN_wavenumber_cm⁻¹": 1621, "degeneracy": 1, "lies": "70% above the host's phonon bands", "shares_of_its_kinetic_energy": {"C#1": 0.61, "C#3": 0.29, "C#4": 0.09}, "moves_for_a_longest_of_1": {"C#1": "-0.47 -0.27 -0.84", "C#3": "0.05 0.03 0.69", "C#4": "0.26 0.15 0.24", "Si#5": "0.05 0.03 -0.02"}, "changes_of_bonds_with_those_moves": {"C#1–C#3": 1.6, "C#1–C#4": -1.31, "C#1–Si#5": 0.46, "N#2–C#3": -0.18}, "direction_of_C#1's_move": "33° from the c axis", "isotopes_in_r²SCAN": [{"change": "¹³C in place of ¹²C at C#1", "wavenumber_cm⁻¹": 1583, "shift_cm⁻¹": -38.1}, {"change": "¹³C in place of ¹²C at C#3", "wavenumber_cm⁻¹": 1604, "shift_cm⁻¹": -17.3}], "by_method_cm⁻¹": {"r²SCAN": 1621, "HSE06": 1656, "PBEsol": 1602, "RPBE": 1596}, "methods'_range_as_%_of_their_mean": 3.7}, {"r²SCAN_wavenumber_cm⁻¹": 1403, "degeneracy": 1, "lies": "47% above the host's phonon bands", "shares_of_its_kinetic_energy": {"C#1": 0.46, "C#3": 0.36, "C#4": 0.11, "Si#5": 0.03}, "moves_for_a_longest_of_1": {"C#1": "-0.82 -0.48 0.30", "N#2": "-0.10 -0.06 0.10", "C#3": "0.43 0.25 -0.73", "C#4": "0.37 0.22 0.24", "Si#5": "0.14 0.08 -0.02", "Si#8": "-0.09 -0.05 0.08"}, "changes_of_bonds_with_those_moves": {"C#1–C#3": -0.8, "C#1–C#4": -1.09, "C#1–Si#5": 1.15, "N#2–C#3": -0.45, "N#2–Si#5": 0.13}, "direction_of_C#1's_move": "73° from the c axis", "isotopes_in_r²SCAN": [{"change": "¹³C in place of ¹²C at C#1", "wavenumber_cm⁻¹": 1379, "shift_cm⁻¹": -24.5}, {"change": "¹³C in place of ¹²C at C#3", "wavenumber_cm⁻¹": 1383, "shift_cm⁻¹": -20.0}], "by_method_cm⁻¹": {"r²SCAN": 1403, "HSE06": 1418, "PBEsol": 1359, "RPBE": 1366}, "methods'_range_as_%_of_their_mean": 4.3}, {"r²SCAN_wavenumber_cm⁻¹": 1266, "degeneracy": 1, "lies": "32% above the host's phonon bands", "shares_of_its_kinetic_energy": {"C#3": 0.6, "N#2": 0.24, "C#1": 0.07, "C#4": 0.04, "Si#8": 0.03}, "moves_for_a_longest_of_1": {"C#1": "-0.26 -0.15 0.15", "N#2": "0.50 0.29 0.14", "C#3": "-0.86 -0.49 -0.16", "C#4": "0.15 0.09 0.17", "Si#5": "0.06 0.04 -0.06", "Si#8": "0.09 0.05 -0.09"}, "changes_of_bonds_with_those_moves": {"C#1–C#3": -0.41, "C#1–C#4": -0.4, "C#1–Si#5": 0.41, "N#2–C#3": 1.59, "N#2–Si#6": -0.17, "N#2–Si#7": -0.17, "N#2–Si#5": 0.18}, "direction_of_N#2's_move": "77° from the c axis", "isotopes_in_r²SCAN": [{"change": "¹³C in place of ¹²C at C#1", "wavenumber_cm⁻¹": 1262, "shift_cm⁻¹": -4.0}, {"change": "¹⁵N in place of ¹⁴N at N#2", "wavenumber_cm⁻¹": 1256, "shift_cm⁻¹": -10.0}, {"change": "¹³C in place of ¹²C at C#3", "wavenumber_cm⁻¹": 1235, "shift_cm⁻¹": -30.3}], "by_method_cm⁻¹": {"r²SCAN": 1266, "HSE06": 1298, "PBEsol": 1264, "RPBE": 1253}, "methods'_range_as_%_of_their_mean": 3.5}, {"r²SCAN_wavenumber_cm⁻¹": 976, "degeneracy": 1, "lies": "2% above the host's phonon bands, but so near them that the longest longitudinal optical waves, which the cell lacks, may reach it", "motion": "It mainly stretches Si#5–C#1.", "shares_of_its_kinetic_energy": {"C#4": 0.34, "C#1": 0.17, "Si#5": 0.16, "C#3": 0.08}, "moves_for_a_longest_of_1": {"C#1": "-0.49 -0.28 0.43", "N#2": "-0.09 -0.04 -0.05", "C#3": "-0.02 -0.01 0.49", "C#4": "-0.43 -0.25 -0.87", "Si#5": "0.39 0.19 -0.12", "Si#8": "0.06 0.03 -0.14"}, "changes_of_bonds_with_those_moves": {"C#1–C#3": 0.14, "C#1–C#4": 0.7, "C#1–Si#5": 1.08, "N#2–C#3": -0.18}, "isotopes_in_r²SCAN": [{"change": "¹³C in place of ¹²C at C#1", "wavenumber_cm⁻¹": 970, "shift_cm⁻¹": -6.6}, {"change": "¹³C in place of ¹²C at C#4", "no_value": "It then mixes with other modes, or no longer counts as local."}]}, {"r²SCAN_wavenumber_cm⁻¹": 653, "degeneracy": 1, "lies": "in the gap between the host's phonon bands, from 627 to 740 cm⁻¹", "shares_of_its_kinetic_energy": {"N#2": 0.4, "Si#8": 0.19, "Si#6": 0.04, "Si#7": 0.03, "Si#5": 0.02}, "moves_for_a_longest_of_1": {"C#1": "0.04 0.03 0.13", "N#2": "-0.45 -0.27 0.85", "C#3": "-0.05 -0.04 0.06", "C#4": "0.14 0.09 0.05", "Si#5": "-0.10 -0.07 -0.11", "Si#6": "-0.06 0.13 -0.19", "Si#7": "0.06 -0.12 -0.16", "Si#8": "0.36 0.24 -0.21"}, "changes_of_bonds_with_those_moves": {"C#1–Si#5": -0.13, "N#2–C#3": -0.3, "N#2–Si#6": -0.44, "N#2–Si#7": -0.41, "N#2–Si#5": 0.97}, "direction_of_N#2's_move": "31° from the c axis", "isotopes_in_r²SCAN": [{"change": "¹⁵N in place of ¹⁴N at N#2", "wavenumber_cm⁻¹": 645, "shift_cm⁻¹": -7.9}, {"change": "³⁰Si in place of ²⁸Si at Si#8", "wavenumber_cm⁻¹": 649, "shift_cm⁻¹": -4.0}]}], "light_atoms_in_r²SCAN": [{"atom": "C#1", "neighbours_Å": {"C#3": 1.343, "C#4": 1.422, "Si#5": 1.709}, "principal_axes": [{"axis": "-0.67 -0.39 -0.63", "force_constant_eV/Å²": 80.9, "own_wavenumber_cm⁻¹": 1354, "quartiles_cm⁻¹": [850, 1620, 1620]}, {"axis": "-0.54 -0.31 0.78", "force_constant_eV/Å²": 51.6, "own_wavenumber_cm⁻¹": 1081, "quartiles_cm⁻¹": [550, 980, 1400]}, {"axis": "-0.50 0.87 0.00", "force_constant_eV/Å²": 10.9, "own_wavenumber_cm⁻¹": 496, "quartiles_cm⁻¹": [360, 560, 560]}]}, {"atom": "N#2", "neighbours_Å": {"C#3": 1.427, "Si#6": 1.82, "Si#7": 1.82, "Si#5": 1.894}, "principal_axes": [{"axis": "-0.77 -0.44 -0.47", "force_constant_eV/Å²": 42.2, "own_wavenumber_cm⁻¹": 905, "quartiles_cm⁻¹": [760, 900, 930]}, {"axis": "-0.50 0.87 0.00", "force_constant_eV/Å²": 27.2, "own_wavenumber_cm⁻¹": 727, "quartiles_cm⁻¹": [750, 760, 810]}, {"axis": "-0.40 -0.23 0.89", "force_constant_eV/Å²": 21.7, "own_wavenumber_cm⁻¹": 650, "quartiles_cm⁻¹": [560, 650, 650]}]}], "bonds_by_method_Å": {"C#1–C#3": {"r²SCAN": 1.343, "HSE06": 1.339, "PBEsol": 1.351, "RPBE": 1.352}, "N#2–C#3": {"r²SCAN": 1.427, "HSE06": 1.421, "PBEsol": 1.423, "RPBE": 1.43}}, "host_crystal": {"primitive_cell_Å": ["3.0779 0.0000 0.0000", "-1.5390 2.6655 0.0000", "0.0000 0.0000 10.0772"], "supercell_matrices": {"96 sites": [[4, 2, 0], [-2, 2, 0], [1, 2, 1]]}}, "run_times": ["r²SCAN relaxation, force constants and local modes, in VASP, in the small cell (98 atoms): 2,230 s on 16 vCPUs (Intel Xeon).", "HSE06 relaxation and displacements, in VASP, in the small cell (98 atoms): 1,325 s on 32 vCPUs (AMD EPYC).", "PBEsol relaxation and displacements, in VASP, in the small cell (98 atoms): 444 s on 16 vCPUs (Intel Xeon).", "RPBE relaxation and displacements, in VASP, in the small cell (98 atoms): 236 s on 16 vCPUs (AMD EPYC).", "r²SCAN single point at another spin, in VASP, in the small cell (98 atoms): 134 s on 16 vCPUs (AMD EPYC)."]}